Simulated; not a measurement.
{"material": "Pm-3m RbHgF₃(110) on P4₂/mnm MgF₂(110)", "family": "junctions of semiconductors and insulators", "design": {"substrate": "MgF2", "film": "RbHgF3", "fit": 1}, "method": "One abrupt interface between two stoichiometric slabs in vacuum, at 0 K, with the film strained to the substrate. Indices are on the axes of each space group's standard setting. Each crystal was relaxed beforehand in r²SCAN+rVV10 in VASP. The learned potential PET-MAD ranked its faces and endings, and with D3 chose the arrangement, and but for magnetic metals and some other magnets set the film's thinning and inner displacements and each slab's far face, which DFT holds as they are. r²SCAN+rVV10 in our DFT code (PAW, 480 eV, dipole correction) relaxed up to 6 Å on each side of the interface, and the same atoms of each slab alone, for up to three pairs of endings. The values are those of the pair with the highest work of separation less the cost of its two cuts, which is the potential's less what the bare slabs gain in DFT. Band edges are those of the unstrained bulk crystals in HSE06, plus any spin–orbit shift from r²SCAN in VASP, lined up by the atoms' potentials in each slab's middle, and followed to the interface along any field there.", "check_against_measurements": {"summary": "The valence offsets were compared with published measurements on 103 pairs, whatever face was measured, and the conduction offsets on 40, many of them derived from measured gaps. They were 0.91 and 0.93 eV off (root mean square). Half of the valence offsets were within 0.38 eV, but 19 missed by over 1 eV, and the worst by 3.9 eV. Sorted afterwards, those with a face that is said to be made neutral by a partly filled plane, or with a warning of a field, did no better than predicting no change, and those with a gap of over 6 eV were about 1.2 eV off. The work and the dipole are unchecked. About a fifth of the library was added after this comparison: most of its magnets, ordered alloys and semimetals, every crystal of over 24 atoms, and those with Pr, Nd or a noble gas.", "properties": {"valence offset": {"bar": "missed, with a mean error in a change of 0.92 eV, against a bar of 0.35 and 1.76 for predicting no change", "least_change_taken_as_resolved": "0.95 eV"}, "conduction offset": {"bar": "missed, with a mean error in a change of 0.70 eV, against a bar of 0.35 and 1.42 for predicting no change", "least_change_taken_as_resolved": "0.95 eV"}}}, "warnings": ["Nothing tests how far the two crystals would react in time, or whether this interface could be grown. Other faces, endings or oxygen contents can give very different values."], "caution": "Some of these results are doubtful; see the notes after them.", "substrate": {"formula": "MgF2", "space_group": "P4_2/mnm", "lattice_lengths_A": [4.586, 4.586, 3.027], "face": "(110)", "cells_in_the_ending": 1, "outer_planes_before_relaxing": "F, Mg₂F₂ at 1.3 Å, F at 2.6 Å", "on_the_relaxed_bare_face": "each element's outermost atom lies at a depth of 0.0 Å for F and 1.1 Å for Mg", "hse06_gap_eV": 9.63, "r2scan_rvv10_gap_without_spin_orbit_coupling_eV": 8.14, "spin_orbit_coupling_included": false, "bare_ionisation_energy_eV": 11.37, "bare_electron_affinity_eV": 1.74}, "film": {"formula": "RbHgF3", "space_group": "Pm-3m", "lattice_lengths_A": [4.53, 4.53, 4.53], "face": "(110)", "cells_in_the_ending": 1, "outer_planes_before_relaxing": "F, RbHgF at 1.6 Å (the cut goes through a plane of F₂, and leaves it partly filled, with F)", "on_the_relaxed_bare_face": "each element's outermost atom lies at a depth of 0.0 Å for F, 1.1 Å for Hg and 1.2 Å for Rb", "note": "The lattice lengths are the unstrained crystal's, and the bare levels the strained film's.", "hse06_gap_eV": 2.22, "r2scan_rvv10_gap_without_spin_orbit_coupling_eV": 1.08, "spin_orbit_coupling_included": true, "bare_ionisation_energy_eV": 7.28, "bare_electron_affinity_eV": 5.06}, "fit": "2 cells of RbHgF₃(110) on 3 of MgF₂(110), with [1-10] along [1-10], in 58.9 Å² and 178 atoms; the film is strained by +1.2% and +0.2% in the plane and −0.9% along its normal", "values": {"valence_offset_eV": 3.2, "conduction_offset_eV": -4.21, "work_of_separation_J_per_m2": 1.05, "shortest_distance_across_A": 1.93, "interface_dipole_eV": -0.89, "alignment": "straddling (type I), with the lower conduction edge in RbHgF₃ and the higher valence edge in RbHgF₃"}, "standard_errors": {}, "definitions": {"valence_offset_eV": "The film's valence edge less the substrate's.", "conduction_offset_eV": "The film's conduction edge less the substrate's.", "work_of_separation_J_per_m2": "The energy to part the interface into two relaxed slabs, with the film still strained.", "shortest_distance_across_A": "The shortest distance between an atom of the substrate and one of the film.", "interface_dipole_eV": "How far joining raises the film's levels against the substrate's, from where a common vacuum level puts them."}, "search": ["the learned potential PET-MAD, with D3's dispersion, relaxed 32 placings, and has a work of separation of 1.08 J/m² for this one", "MgF₂ ends, before relaxing and in one cell of its face, in F, Mg₂F₂ at 1.3 Å, F at 2.6 Å", "RbHgF₃ ends, before relaxing and in one cell of its face, in F, RbHgF at 1.6 Å (the cut goes through a plane of F₂, and leaves it partly filled, with F)"], "other_endings": [], "bonding": "shortest distance across 1.93 Å (F–Mg, the film's atom first); contacts within 1.17 times their covalent radii and 0.7 Å of both atoms' shortest: F–Mg 3.4 per nm² at 1.93 Å, Rb–F 5.1 per nm² at 2.75–3.06 Å, Rb–Mg 1.7 per nm² at 3.73 Å", "structure": {"cell_A": [[0.0, 6.486, 0.0], [-9.08, 0.0, 0.0], [0.0, 0.0, 53.76]], "symbols": "F Mg Mg F F F F Mg Mg F F F F Mg Mg F F F F Mg Mg F F F F Mg Mg F F F F Mg Mg F F F F Mg Mg F F F F Mg Mg F F F F Mg Mg F F F F Mg Mg F F F F Mg Mg F F F F Mg Mg F F F F Mg Mg F F F F Mg Mg F F F F Mg Mg F F F F Mg Mg F F F F Mg Mg F F F F Mg Mg F F F F Rb Hg F F F Rb Hg F F F Rb Hg F F F Rb Hg F F F Rb Hg F F F Rb Hg F F F Rb Hg F F F Rb Hg F F F Rb Hg F F F Rb Hg F F F Rb Hg F F F Rb Hg F F F Rb Hg F F F Rb Hg F F", "substrate_atoms": 108, "positions_from_the_learned_potential_A": [[-6.06, 0.01, 6.5], [-6.05, 3.24, 7.91], [-4.54, 0.0, 7.65], [-4.54, 2.02, 7.7], [-4.54, 4.47, 7.69], [-6.06, 6.48, 9.06], [-6.05, 3.25, 9.82], [-6.05, 0.0, 11.03], [-4.54, 3.24, 11.11], [-4.54, 5.2, 11.07], [-4.54, 1.29, 11.07], [-6.05, 3.24, 12.36], [-6.05, 0.0, 13.05], [-6.05, 3.24, 14.33], [-4.54, 0.0, 14.33], [-4.54, 1.96, 14.33], [-4.54, 4.52, 14.33], [-6.05, 0.0, 15.61], [-6.05, 3.24, 16.29], [-6.05, 0.0, 17.57], [-4.54, 3.24, 17.57], [-4.54, 5.21, 17.57], [-4.54, 1.28, 17.57], [-6.05, 3.24, 18.85], [-6.05, 0.0, 19.53], [-6.05, 3.24, 20.85], [-4.54, 6.48, 20.85], [-4.54, 1.96, 20.83], [-4.54, 4.52, 20.83], [-6.07, 6.47, 22.13], [-6.06, 3.26, 22.82], [-6.06, 0.03, 24.13], [-4.54, 3.28, 24.15], [-4.54, 5.24, 24.14], [-4.54, 1.31, 24.11], [-6.08, 3.24, 25.4], [-3.03, 0.01, 6.5], [-3.02, 3.24, 7.91], [-1.52, 0.0, 7.65], [-1.51, 2.02, 7.7], [-1.51, 4.47, 7.69], [-3.03, 6.48, 9.06], [-3.03, 3.25, 9.82], [-3.03, 0.0, 11.03], [-1.51, 3.24, 11.11], [-1.51, 5.2, 11.07], [-1.51, 1.29, 11.07], [-3.03, 3.24, 12.36], [-3.03, 0.0, 13.05], [-3.03, 3.24, 14.33], [-1.51, 0.0, 14.33], [-1.51, 1.96, 14.33], [-1.51, 4.52, 14.33], [-3.03, 0.0, 15.61], [-3.03, 3.24, 16.29], [-3.03, 0.0, 17.57], [-1.51, 3.24, 17.57], [-1.51, 5.21, 17.57], [-1.51, 1.28, 17.57], [-3.03, 3.24, 18.85], [-3.03, 0.0, 19.53], [-3.03, 3.24, 20.85], [-1.53, 6.48, 20.8], [-1.52, 1.96, 20.83], [-1.52, 4.52, 20.81], [-3.01, 6.47, 22.13], [-3.02, 3.26, 22.82], [-3.02, 0.02, 24.13], [-1.5, 3.22, 24.13], [-1.48, 5.2, 24.14], [-1.44, 1.25, 24.04], [-3.0, 3.24, 25.4], [-0.0, 0.01, 6.5], [-9.08, 3.24, 7.91], [-7.57, 0.0, 7.65], [-7.56, 2.02, 7.7], [-7.56, 4.47, 7.69], [-0.0, 6.48, 9.06], [-0.0, 3.25, 9.82], [-9.08, 0.0, 11.03], [-7.57, 3.24, 11.11], [-7.57, 5.2, 11.07], [-7.57, 1.29, 11.07], [0.0, 3.24, 12.36], [0.0, 0.0, 13.05], [0.0, 3.24, 14.33], [-7.57, 0.0, 14.33], [-7.57, 1.96, 14.33], [-7.57, 4.52, 14.33], [0.0, 0.0, 15.61], [0.0, 3.24, 16.29], [0.0, 0.0, 17.57], [-7.57, 3.24, 17.57], [-7.57, 5.21, 17.57], [-7.57, 1.28, 17.57], [0.0, 3.24, 18.85], [0.0, 0.0, 19.53], [-0.0, 3.25, 20.83], [-7.55, 6.48, 20.8], [-7.57, 1.96, 20.83], [-7.56, 4.52, 20.8], [-9.08, 6.44, 22.03], [-9.08, 3.28, 22.78], [-9.08, 6.44, 23.92], [-7.58, 3.22, 24.13], [-7.6, 5.21, 24.15], [-7.64, 1.25, 24.04], [-0.0, 3.16, 25.36], [-6.79, 0.22, 47.26], [-4.52, 1.48, 46.1], [-6.79, 4.87, 46.25], [-4.52, 4.49, 46.05], [-6.78, 3.0, 45.13], [-6.81, 6.29, 44.34], [-4.52, 4.91, 43.06], [-6.79, 1.7, 43.15], [-4.52, 1.92, 43.11], [-6.79, 0.07, 41.55], [-6.79, 3.32, 41.55], [-4.52, 1.7, 39.96], [-6.79, 4.94, 39.96], [-4.52, 4.94, 39.96], [-6.79, 3.32, 38.37], [-6.79, 0.07, 38.37], [-4.52, 4.94, 36.79], [-6.79, 1.7, 36.79], [-4.52, 1.7, 36.79], [-6.79, 0.07, 35.2], [-6.79, 3.32, 35.2], [-4.52, 1.7, 33.62], [-6.79, 4.94, 33.62], [-4.52, 4.94, 33.62], [-6.79, 3.32, 32.03], [-6.79, 0.07, 32.03], [-4.52, 5.0, 30.57], [-6.79, 1.72, 30.45], [-4.52, 1.97, 30.49], [-6.76, 6.48, 29.02], [-7.1, 3.22, 28.67], [-4.52, 1.72, 27.54], [-6.77, 4.88, 27.26], [-4.52, 4.57, 27.79], [-6.26, 0.15, 26.04], [-2.25, 0.22, 47.26], [-9.06, 1.48, 46.1], [-2.25, 4.87, 46.25], [-9.06, 4.49, 46.05], [-2.24, 3.0, 45.13], [-2.27, 6.29, 44.34], [-9.06, 4.91, 43.06], [-2.25, 1.7, 43.15], [-9.06, 1.92, 43.11], [-2.25, 0.07, 41.55], [-2.25, 3.32, 41.55], [-9.06, 1.7, 39.96], [-2.25, 4.94, 39.96], [-9.06, 4.94, 39.96], [-2.25, 3.32, 38.37], [-2.25, 0.07, 38.37], [-9.06, 4.94, 36.79], [-2.25, 1.7, 36.79], [-9.06, 1.7, 36.79], [-2.25, 0.07, 35.2], [-2.25, 3.32, 35.2], [-9.06, 1.7, 33.62], [-2.25, 4.94, 33.62], [-9.06, 4.94, 33.62], [-2.25, 3.32, 32.03], [-2.25, 0.07, 32.03], [-9.08, 4.98, 30.45], [-2.25, 1.72, 30.44], [-9.06, 1.67, 30.59], [-2.3, 6.47, 29.03], [-1.94, 3.21, 28.66], [-9.05, 1.54, 27.58], [-2.28, 4.88, 27.26], [-9.06, 5.3, 27.28], [-2.81, 0.14, 26.04]], "relaxed_positions_A": [[-6.06, 0.01, 6.5], [-6.05, 3.24, 7.91], [-4.54, 0.0, 7.65], [-4.54, 2.02, 7.7], [-4.54, 4.47, 7.69], [-6.06, 6.48, 9.06], [-6.05, 3.25, 9.82], [-6.05, 0.0, 11.03], [-4.54, 3.24, 11.11], [-4.54, 5.2, 11.07], [-4.54, 1.29, 11.07], [-6.05, 3.24, 12.36], [-6.05, 0.0, 13.05], [-6.05, 3.24, 14.33], [-4.54, 0.0, 14.33], [-4.54, 1.96, 14.33], [-4.54, 4.52, 14.33], [-6.05, 0.0, 15.61], [-6.05, 3.24, 16.29], [-6.05, 0.0, 17.57], [-4.54, 3.24, 17.57], [-4.54, 5.21, 17.57], [-4.54, 1.28, 17.57], [-6.05, 3.24, 18.85], [-6.05, 0.0, 19.53], [-6.05, 3.24, 20.85], [-4.54, 6.48, 20.85], [-4.54, 1.96, 20.84], [-4.54, 4.52, 20.83], [-6.06, 6.48, 22.13], [-6.06, 3.26, 22.83], [-6.06, 0.04, 24.13], [-4.54, 3.29, 24.16], [-4.54, 5.25, 24.14], [-4.54, 1.32, 24.13], [-6.08, 3.26, 25.41], [-3.03, 0.01, 6.5], [-3.02, 3.24, 7.91], [-1.52, 0.0, 7.65], [-1.51, 2.02, 7.7], [-1.51, 4.47, 7.69], [-3.03, 6.48, 9.06], [-3.03, 3.25, 9.82], [-3.03, 0.0, 11.03], [-1.51, 3.24, 11.11], [-1.51, 5.2, 11.07], [-1.51, 1.29, 11.07], [-3.03, 3.24, 12.36], [-3.03, 0.0, 13.05], [-3.03, 3.24, 14.33], [-1.51, 0.0, 14.33], [-1.51, 1.96, 14.33], [-1.51, 4.52, 14.33], [-3.03, 0.0, 15.61], [-3.03, 3.24, 16.29], [-3.03, 0.0, 17.57], [-1.51, 3.24, 17.57], [-1.51, 5.21, 17.57], [-1.51, 1.28, 17.57], [-3.03, 3.24, 18.85], [-3.03, 0.0, 19.53], [-3.03, 3.24, 20.85], [-1.53, 6.48, 20.8], [-1.51, 1.96, 20.83], [-1.52, 4.52, 20.81], [-3.02, 6.48, 22.13], [-3.02, 3.26, 22.83], [-3.02, 0.04, 24.13], [-1.5, 3.23, 24.13], [-1.48, 5.21, 24.15], [-1.44, 1.26, 24.05], [-2.99, 3.27, 25.41], [-0.0, 0.01, 6.5], [-9.08, 3.24, 7.91], [-7.57, 0.0, 7.65], [-7.56, 2.02, 7.7], [-7.56, 4.47, 7.69], [-0.0, 6.48, 9.06], [-0.0, 3.25, 9.82], [-9.08, 0.0, 11.03], [-7.57, 3.24, 11.11], [-7.57, 5.2, 11.07], [-7.57, 1.29, 11.07], [0.0, 3.24, 12.36], [0.0, 0.0, 13.05], [0.0, 3.24, 14.33], [-7.57, 0.0, 14.33], [-7.57, 1.96, 14.33], [-7.57, 4.52, 14.33], [0.0, 0.0, 15.61], [0.0, 3.24, 16.29], [0.0, 0.0, 17.57], [-7.57, 3.24, 17.57], [-7.57, 5.21, 17.57], [-7.57, 1.28, 17.57], [0.0, 3.24, 18.85], [0.0, 0.0, 19.53], [0.0, 3.25, 20.83], [-7.55, 6.48, 20.8], [-7.57, 1.96, 20.83], [-7.56, 4.52, 20.81], [-9.08, 6.44, 22.04], [-9.08, 3.29, 22.79], [-9.08, 6.45, 23.93], [-7.58, 3.23, 24.13], [-7.6, 5.21, 24.15], [-7.64, 1.26, 24.05], [-0.0, 3.17, 25.37], [-6.79, 0.21, 47.21], [-4.52, 1.47, 46.06], [-6.79, 4.87, 46.2], [-4.52, 4.48, 46.01], [-6.79, 3.0, 45.08], [-6.81, 6.28, 44.29], [-4.53, 4.9, 43.01], [-6.79, 1.7, 43.11], [-4.52, 1.91, 43.06], [-6.79, 0.07, 41.5], [-6.79, 3.31, 41.5], [-4.52, 1.69, 39.91], [-6.79, 4.93, 39.91], [-4.52, 4.93, 39.91], [-6.79, 3.31, 38.33], [-6.79, 0.07, 38.33], [-4.52, 4.93, 36.74], [-6.79, 1.69, 36.74], [-4.52, 1.69, 36.74], [-6.79, 0.07, 35.15], [-6.79, 3.31, 35.15], [-4.52, 1.69, 33.57], [-6.79, 4.93, 33.57], [-4.52, 4.93, 33.57], [-6.79, 3.31, 31.98], [-6.79, 0.07, 31.98], [-4.52, 5.0, 30.54], [-6.79, 1.72, 30.41], [-4.52, 1.97, 30.46], [-6.74, 6.47, 28.99], [-7.13, 3.21, 28.65], [-4.53, 1.71, 27.54], [-6.77, 4.86, 27.25], [-4.53, 4.55, 27.79], [-6.26, 0.14, 26.04], [-2.25, 0.21, 47.21], [-9.06, 1.47, 46.06], [-2.25, 4.87, 46.2], [-9.06, 4.48, 46.01], [-2.25, 3.0, 45.08], [-2.27, 6.28, 44.29], [-9.06, 4.9, 43.01], [-2.25, 1.7, 43.11], [-9.06, 1.91, 43.06], [-2.25, 0.07, 41.5], [-2.25, 3.31, 41.5], [-9.06, 1.69, 39.91], [-2.25, 4.93, 39.91], [-9.06, 4.93, 39.91], [-2.25, 3.31, 38.33], [-2.25, 0.07, 38.33], [-9.06, 4.93, 36.74], [-2.25, 1.69, 36.74], [-9.06, 1.69, 36.74], [-2.25, 0.07, 35.15], [-2.25, 3.31, 35.15], [-9.06, 1.69, 33.57], [-2.25, 4.93, 33.57], [-9.06, 4.93, 33.57], [-2.25, 3.31, 31.98], [-2.25, 0.07, 31.98], [-9.07, 4.98, 30.41], [-2.26, 1.71, 30.41], [-9.06, 1.64, 30.55], [-2.3, 6.46, 29.0], [-1.92, 3.2, 28.64], [-9.06, 1.52, 27.57], [-2.28, 4.86, 27.25], [-9.07, 5.3, 27.27], [-2.81, 0.13, 26.04]], "largest_force_eV_per_A": 0.06}, "notes_on_the_results": {"warnings": ["RbHgF₃'s bare levels, and so the dipole, are those of its partly filled plane, and may be far from a real surface's. So may the line-up, where the crystals hardly bond."]}, "run_times": ["structure search with the learned potential PET-MAD and D3 (178 atoms): 472 s on 16 vCPUs (AMD EPYC).", "r²SCAN+rVV10 potentials and edges of a bulk crystal in our DFT code, 2 runs (5 to 6 atoms): 3 to 4 s each on 16 vCPUs (AMD EPYC).", "HSE06 band edges of a bulk crystal in our DFT code, 2 runs (5 to 6 atoms): 5 s each on 16 vCPUs (AMD EPYC, Intel Xeon).", "r²SCAN+rVV10 relaxation of a slab in our DFT code, 3 runs (70 to 178 atoms): 71 to 386 s each on 16 vCPUs (AMD EPYC, Intel Xeon).", "r²SCAN+rVV10 single point of a slab in our DFT code, 3 runs (70 to 178 atoms): 70 to 202 s each on 16 vCPUs (AMD EPYC, Intel Xeon)."]}